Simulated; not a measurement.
{"series": "Wet etching by H₃PO₄ with H₃O⁺, with 3 further water molecules: Si–NH₂, with NH₂ or OH on the centre", "what_changes": "the number of OH groups on the centre", "about": "These values are gathered from the members' own records, and the series may have further members that aren't given here. A pair of members is compared in the methods that have both. The methods disagree on it if two put it in opposite orders, each by more than any stated margin, and it's otherwise too close to tell if one is within that margin. Signs are counted likewise. A percentage is null where the mean size is within the margin. Agreement between methods doesn't show that they're right.", "quantities": [{"quantity": "the free-energy barrier at 25 °C, in kJ/mol, as the largest rise from the separate reactants, their complex or an intermediate", "methods_and_checks": ["Each cluster is a free molecule, whose name gives the bond that breaks after a dash, or as atoms 1 and 2 of its SMILES, and one step's rate isn't a film's etch rate. The functionals' values are def2-TZVPD single points by PySCF 2.15.1, in SMD water unless another continuum is named, on B3LYP-D4's structures, which a learned potential proposed, and with B3LYP-D4's vibrations. Any CCSD(T) is Psi4 1.11's DLPNO, with MP2's correction to the basis limit and ωB97M-V's solvation. The separate reactants are the cluster alone, and the etchant with its waters, each at 1 mol/L but for water, which is pure. Every method's barrier is along the path whose top is the lowest found by ωB97M-V, though it may start from a minimum beside that path, and every method's highest free energy is on that same path, which needn't be the lowest by the other methods. These calculations missed their check against measurements. ωB97M-V's barriers are 13 kJ/mol (17%) off on average for molecules in water, and order 49 of 53 clearly different pairs rightly, but its differences are about as far off as the measured ones are large. Against films' etch rates it's 27 kJ/mol (30%) off for Si, Ge and their compounds, and 44 (54%) too low for metals' oxides. It orders only 24 of 35 clear pairs of films rightly, and wrongly makes nitride faster than silica in dilute HF, and Ge slower than Si in H₂O₂.", "The etchant's parts start together, and the cost of bringing them together from a dilute bath is left out."], "members": [{"member": "Si(NH₂)₃–NH₂", "note": "Associative. Its zero leaves out the coming together of H₃PO₄ and H₃O⁺ from a dilute bath, whose free energy is +10 kJ/mol by ωB97M-V at 1 mol/L, from three waters round each.", "ωB97M-V": 58.8, "PBE0-D3(BJ)": 58.5, "r²SCAN-D4": 56.6, "LC-ωPBE-D3(BJ)": 63.0, "ωB97M-V in C-PCM": 72.6}, {"member": "Si(NH₂)₂(OH)–NH₂", "note": "Associative. Its zero leaves out the coming together of H₃PO₄ and H₃O⁺ from a dilute bath, whose free energy is +10 kJ/mol by ωB97M-V at 1 mol/L, from three waters round each.", "ωB97M-V": 40.0, "PBE0-D3(BJ)": 45.5, "r²SCAN-D4": 42.5, "LC-ωPBE-D3(BJ)": 48.1, "ωB97M-V in C-PCM": 42.4}, {"member": "Si(NH₂)(OH)₂–NH₂", "note": "Associative. Its zero leaves out the coming together of H₃PO₄ and H₃O⁺ from a dilute bath, whose free energy is +10 kJ/mol by ωB97M-V at 1 mol/L, from three waters round each.", "ωB97M-V": 34.0, "PBE0-D3(BJ)": 34.3, "r²SCAN-D4": 33.4, "LC-ωPBE-D3(BJ)": 37.1, "ωB97M-V in C-PCM": 29.2}, {"member": "Si(OH)₃–NH₂", "note": "Associative. Its zero leaves out the coming together of H₃PO₄ and H₃O⁺ from a dilute bath, whose free energy is +10 kJ/mol by ωB97M-V at 1 mol/L, from three waters round each.", "ωB97M-V": 23.4, "PBE0-D3(BJ)": 24.1, "r²SCAN-D4": 23.3, "LC-ωPBE-D3(BJ)": 28.7, "ωB97M-V in C-PCM": 25.7}], "agreement": {"margin": 4.0, "all methods": {"on_each_member's_sign": {"agree": 4, "disagree": 0}, "on_each_pair's_order": {"agree": 5, "disagree": 0, "too_close_to_tell": 1}}, "PBE0-D3(BJ) against ωB97M-V": {"on_each_member's_sign": {"agree": 4, "disagree": 0}, "on_each_pair's_order": {"agree": 6, "disagree": 0}, "mean_difference": 1.55, "mean_absolute_difference_as_percent_of_the_mean_size": 4.4, "mean_absolute_difference_in_changes_between_members_as_percent_of_their_mean_size": 15.9}, "r²SCAN-D4 against ωB97M-V": {"on_each_member's_sign": {"agree": 4, "disagree": 0}, "on_each_pair's_order": {"agree": 6, "disagree": 0}, "mean_difference": -0.1, "mean_absolute_difference_as_percent_of_the_mean_size": 3.5, "mean_absolute_difference_in_changes_between_members_as_percent_of_their_mean_size": 13.0}, "LC-ωPBE-D3(BJ) against ωB97M-V": {"on_each_member's_sign": {"agree": 4, "disagree": 0}, "on_each_pair's_order": {"agree": 6, "disagree": 0}, "mean_difference": 5.18, "mean_absolute_difference_as_percent_of_the_mean_size": 13.3, "mean_absolute_difference_in_changes_between_members_as_percent_of_their_mean_size": 14.3}, "ωB97M-V in C-PCM against ωB97M-V": {"on_each_member's_sign": {"agree": 4, "disagree": 0}, "on_each_pair's_order": {"agree": 5, "disagree": 0, "too_close_to_tell": 1}, "mean_difference": 3.42, "mean_absolute_difference_as_percent_of_the_mean_size": 14.9, "mean_absolute_difference_in_changes_between_members_as_percent_of_their_mean_size": 49.8}}}, {"quantity": "the path's highest free energy above the separate reactants at 25 °C, in kJ/mol", "methods_and_checks": ["Each cluster is a free molecule, whose name gives the bond that breaks after a dash, or as atoms 1 and 2 of its SMILES, and one step's rate isn't a film's etch rate. The functionals' values are def2-TZVPD single points by PySCF 2.15.1, in SMD water unless another continuum is named, on B3LYP-D4's structures, which a learned potential proposed, and with B3LYP-D4's vibrations. Any CCSD(T) is Psi4 1.11's DLPNO, with MP2's correction to the basis limit and ωB97M-V's solvation. The separate reactants are the cluster alone, and the etchant with its waters, each at 1 mol/L but for water, which is pure. Every method's barrier is along the path whose top is the lowest found by ωB97M-V, though it may start from a minimum beside that path, and every method's highest free energy is on that same path, which needn't be the lowest by the other methods. These calculations missed their check against measurements. ωB97M-V's barriers are 13 kJ/mol (17%) off on average for molecules in water, and order 49 of 53 clearly different pairs rightly, but its differences are about as far off as the measured ones are large. Against films' etch rates it's 27 kJ/mol (30%) off for Si, Ge and their compounds, and 44 (54%) too low for metals' oxides. It orders only 24 of 35 clear pairs of films rightly, and wrongly makes nitride faster than silica in dilute HF, and Ge slower than Si in H₂O₂.", "The etchant's parts start together, and the cost of bringing them together from a dilute bath is left out."], "members": [{"member": "Si(NH₂)₃–NH₂", "ωB97M-V": -31.5, "PBE0-D3(BJ)": -37.2, "r²SCAN-D4": -34.3, "LC-ωPBE-D3(BJ)": -33.9, "ωB97M-V in C-PCM": -12.1}, {"member": "Si(NH₂)₂(OH)–NH₂", "ωB97M-V": -15.4, "PBE0-D3(BJ)": -24.4, "r²SCAN-D4": -23.2, "LC-ωPBE-D3(BJ)": -18.6, "ωB97M-V in C-PCM": -10.7}, {"member": "Si(NH₂)(OH)₂–NH₂", "ωB97M-V": -6.4, "PBE0-D3(BJ)": -14.1, "r²SCAN-D4": -16.6, "LC-ωPBE-D3(BJ)": -6.4, "ωB97M-V in C-PCM": -2.3}, {"member": "Si(OH)₃–NH₂", "ωB97M-V": 2.6, "PBE0-D3(BJ)": -2.0, "r²SCAN-D4": -6.5, "LC-ωPBE-D3(BJ)": 6.2, "ωB97M-V in C-PCM": 9.3}], "agreement": {"margin": 4.0, "all methods": {"on_each_member's_sign": {"agree": 2, "disagree": 1, "too_close_to_tell": 1}, "on_each_pair's_order": {"agree": 5, "disagree": 0, "too_close_to_tell": 1}}, "PBE0-D3(BJ) against ωB97M-V": {"on_each_member's_sign": {"agree": 3, "disagree": 0, "too_close_to_tell": 1}, "on_each_pair's_order": {"agree": 6, "disagree": 0}, "mean_difference": -6.75, "mean_absolute_difference_as_percent_of_the_mean_size": 48.3, "mean_absolute_difference_in_changes_between_members_as_percent_of_their_mean_size": 13.7}, "r²SCAN-D4 against ωB97M-V": {"on_each_member's_sign": {"agree": 3, "disagree": 0, "too_close_to_tell": 1}, "on_each_pair's_order": {"agree": 6, "disagree": 0}, "mean_difference": -7.47, "mean_absolute_difference_as_percent_of_the_mean_size": 53.5, "mean_absolute_difference_in_changes_between_members_as_percent_of_their_mean_size": 21.1}, "LC-ωPBE-D3(BJ) against ωB97M-V": {"on_each_member's_sign": {"agree": 3, "disagree": 0, "too_close_to_tell": 1}, "on_each_pair's_order": {"agree": 6, "disagree": 0}, "mean_difference": -0.5, "mean_absolute_difference_as_percent_of_the_mean_size": 16.5, "mean_absolute_difference_in_changes_between_members_as_percent_of_their_mean_size": 20.5}, "ωB97M-V in C-PCM against ωB97M-V": {"on_each_member's_sign": {"agree": 2, "disagree": 0, "too_close_to_tell": 2}, "on_each_pair's_order": {"agree": 5, "disagree": 0, "too_close_to_tell": 1}, "mean_difference": 8.72, "mean_absolute_difference_as_percent_of_the_mean_size": 62.4, "mean_absolute_difference_in_changes_between_members_as_percent_of_their_mean_size": 43.0}}}]}